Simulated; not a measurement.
{"formula": "Ba2Cu2PaSe5", "space_group": "C2/m", "property": "orbital make-up of the electronic states", "method": {"name": "r²SCAN+rVV10, with Löwdin's projections of the states", "program": "our DFT code", "known_error": "In our tests on 61 crystals, our DFT code and VASP agreed within 0.05 eV on a centre and 1 point on a share nine times in ten, but another choice of orbitals often changes a share by 10 to 60% of itself, and typically moves a centre by 0.1 eV, or by 0.3 for an early metal's d and 0.7 for a metal's p."}, "notes": ["Our DFT code projects the states on free atoms' orbitals, made orthogonal by Löwdin's method, and our own script averages over energy, so counts and shares are approximate.", "A shell's centre is the mean energy of the middle 80% of its filled states, over all its element's atoms, and its marks are the means around their 10% and 90% points. Its count includes its share of the bonds, so a formally empty shell has one too.", "Energies are from the valence-band top, and states are counted down to −12 eV, or −17 for Ba 5p, Pa 6d and Se 4p. A shell may have gaps between its marks, so its centre is a mean and needn't be a level. Weight in a distant band can pull a mark far out, and the centre too.", "In reality the 5f states of Pa are much changed by spin–orbit coupling and by correlation, which are left out, so their figures are only a rough guide.", "The shares of the highest filled and the lowest empty state are means over any states that are degenerate with them. Those within 0.3 eV can differ, since a flatter band nearby can outweigh that state.", "The rest of the states lies in shells that aren't named, such as most elements' outer s, or in no orbital, as between the atoms. Most metals' empty p shells aren't projected on, so their neighbours' counts and shares take in part of that weight.", "The empty d shell of Ba is projected on for the shares, and not for the counts.", "The d shells of Ba and Pa are wide enough to take in part of the neighbours' states, so their weight in the filled states can be too high.", "These states are calculated without spin–orbit coupling, which would split Ba 5p and Se 4p.", "The remaining notes are on the crystal's structure and ground state.", "Few compounds of Pa have been made, so a missing competing phase is likelier than usual.", "A partly filled 5f shell has several states in r²SCAN, and a calculation can end in one that is up to 0.1 eV per atom above the lowest, with another gap and another ranking of the magnetic orders.", "r²SCAN puts the filled 5f levels of protactinium too high and the empty ones too low, so the real gap may be much wider than r²SCAN's.", "The ground state's band edges weren't searched for again with spin–orbit coupling, so its gap with that may be too wide. The ground state's two gaps alone don't show whether spin–orbit coupling has inverted the bands.", "With spin–orbit coupling a gap in r²SCAN+rVV10 is usually too narrow, unless the bands are inverted, so it needn't be nearer the real one than the gap without.", "r²SCAN+rVV10 can choose the wrong magnetic order, or give one to a crystal that really has none."], "caution": "The crystal's structure or ground state is in some doubt; see the notes after the results.", "structure": {"cell": {"a": 14.04, "b": 4.24, "c": 9.694, "beta": 115.74}, "sites": [["Ba", "4i", 0.1753, 0, 0.6953], ["Cu", "4i", 0.4482, 0, 0.7092], ["Pa", "2a", 0, 0, 0], ["Se", "2d", 0, 0.5, 0.5], ["Se", "4i", 0.1478, 0, 0.3131], ["Se", "4i", 0.382, 0, 0.0624]], "relaxed_in": "r²SCAN+rVV10", "starting_structure": "a guess, made by putting other elements into another crystal's structure, and relaxing or resizing it with learned potentials"}, "values": {"filled_shells": {"Ba 5p": {"electrons_per_atom": 6.0, "centre_eV": -13.66, "lower_mark_eV": -14.4, "upper_mark_eV": -12.7}, "Cu 3d": {"electrons_per_atom": 9.7, "centre_eV": -2.55, "lower_mark_eV": -4.0, "upper_mark_eV": -1.3}, "Pa 6d": {"electrons_per_atom": 2.6, "centre_eV": null, "lower_mark_eV": null, "upper_mark_eV": -2.0}, "Pa 5f": {"electrons_per_atom": 1.9, "centre_eV": -0.99, "lower_mark_eV": -3.6, "upper_mark_eV": 0.0}, "Se 4p": {"electrons_per_atom": 4.9, "centre_eV": -3.42, "lower_mark_eV": -5.1, "upper_mark_eV": -1.4}}, "shares_within_0.3_eV_of_the_valence_band_top_percent": {"Pa 5f": 93, "Cu 3d": 3, "Se 4p": 2, "Ba 5d": 1, "the rest": 1}, "shares_within_0.3_eV_of_the_conduction_band_bottom_percent": {"Pa 6d": 42, "Pa 5f": 22, "Ba 5d": 18, "Se 4p": 8, "Cu 3d": 3, "the rest": 6}, "shares_of_the_highest_filled_state_percent": {"Pa 5f": 94, "Cu 3d": 3, "Se 4p": 2}, "shares_of_the_lowest_empty_state_percent": {"Pa 6d": 50, "Ba 5d": 30, "Se 4p": 7, "Cu 3d": 4, "the rest": 9}}, "ground_state": {"method": "r²SCAN+rVV10", "program": "our DFT code", "energy_above_hull_meV_per_atom": 0, "magnetic_order": "antiferromagnetic"}, "notes_on_the_results": {"notes": ["Part of Pa 6d lies far down, among the s bands, which pull its lower mark down to −13.7 eV, and can pull its centre too, which comes out at −5.01 eV, so neither is given as a value.", "The highest energy at which Ba 5p holds most of the states is −13.38 eV, with no empty range between that and the next filled states.", "The remaining notes are on the crystal's structure and ground state.", "The ground state's moments on protactinium are the spins alone, without the orbital moments that spin–orbit coupling brings. The real moments on protactinium, and their order, may be quite different, or they may vanish.", "Against the structure on which the magnetic orders were first compared, the lowest one's relaxation strains the crystal by up to 1.5% and shifts atoms by up to 0.06 Å."]}, "run_times": {"this_property": ["Our DFT code, r²SCAN+rVV10 single point with density of states, 2 runs (20 atoms, 80 k-points, 441-point k-mesh for the density of states, spin-polarised): 9.2 to 14 min each on 16 vCPUs.", "Of these, the runs added for the analysis of the shells (methods run: r²SCAN+rVV10) used 3.8 vCPU-hours.", "Of these, the runs added for the analysis of the band edges (methods run: r²SCAN+rVV10) used 2.4 vCPU-hours.", "A calculation may also rest on runs that weren't added for it."]}}